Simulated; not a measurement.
{"formula": "Ca2Zn5Si3", "space_group": "P4mm", "property": "Bader charges", "method": {"name": "r²SCAN, with Bader's analysis of the density", "program": "our DFT code", "known_error": "In our tests on over 100 crystals, our DFT code's and VASP's mean charges of an element differed by 0.01 e in the median, and by about 0.3 e at most, in perchlorates, where our DFT code's match a calculation with all the electrons."}, "notes": ["Sites are numbered by element in the order of the structure's list, and are given only where an element's atoms differ by 0.05 e or more.", "A Bader charge is not an oxidation state: in a salt it's usually smaller, and in an alloy it also counts how the atoms share the space.", "Our own script averages the atoms' charges, and gives any maximum of the density on a bond between two like atoms of a non-metal or metalloid to those atoms.", "Electrons between the atoms, as in an electride, count as an atom's unless the density has a maximum there."], "values": {"mean_charges_e": {"Ca": 1.4, "Zn": -0.07, "Si": -0.81}, "charges_of_unlike_sites_e": {"Zn1": -0.38, "Zn2": -0.07, "Zn3": 0.08, "Si1": -0.88, "Si2": -0.73, "Si3": -0.82}, "mean_basin_volumes_Å3": {"Ca": 13.8, "Zn": 16.8, "Si": 22.3}}, "structure": {"cell": {"a": 4.11, "c": 10.561}, "sites": [["Ca", "1a", 0, 0, 0], ["Ca", "1b", 0.5, 0.5, 0.5044], ["Zn", "1a", 0, 0, 0.3891], ["Zn", "2c", 0.5, 0, 0.2487], ["Zn", "2c", 0.5, 0, 0.7531], ["Si", "1a", 0, 0, 0.6161], ["Si", "1b", 0.5, 0.5, 0.1124], ["Si", "1b", 0.5, 0.5, 0.8899]], "relaxed_in": "r²SCAN", "starting_structure": "a guess, made by putting other elements into another crystal's structure, and relaxing or resizing it with learned potentials"}, "ground_state": {"method": "r²SCAN", "program": "our DFT code", "energy_above_hull_meV_per_atom": 0, "magnetic_order": "none"}, "run_times": {"this_property": ["Our DFT code, r²SCAN single point with Bader charges (10 atoms, 486 k-points): 35 s on 4 vCPUs (AMD EPYC)."]}}